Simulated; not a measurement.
{"formula": "Ba5SbP2", "space_group": "I4/mcm", "property": "plasma frequency and Fermi velocity", "method": {"name": "r²SCAN+rVV10", "program": "The DFT code and BoltzTraP2 26.3.1", "known_error": "In our tests on 28 metals, its plasma frequencies missed the measured ones by 13% in the median and were mostly too high, most of all in the magnets Fe and FeSn, at 1.7 and 2.6 times the measured."}, "notes": ["BoltzTraP2 interpolated the bands from 288 irreducible k-points. The sums over the Fermi surface are at 300 K, without spin–orbit coupling. The plasma frequency is Drude's, unscreened. All electrons are taken to have one mean free path λ, which isn't calculated. Correlations that make electrons heavier are left out.", "These are the figures of the magnetic order that is given, and can change much with that order."], "caution": "Some of these results are doubtful; see the notes after them.", "structure": {"cell": {"a": 8.871, "c": 15.254}, "sites": [["Ba", "4c", 0, 0, 0], ["Ba", "16l", 0.1521, 0.6521, 0.1328], ["Sb", "4a", 0, 0, 0.25], ["P", "8h", 0.3437, 0.8437, 0]], "relaxed_in": "r²SCAN+rVV10", "starting_structure": "a guess, made by putting other elements into another crystal's structure, and relaxing or resizing it with learned potentials"}, "values": {"plasma_frequency_eV": 0.52, "rms_fermi_velocity_1e5_m_per_s": 2.19, "resistivity_times_mean_free_path_1e-16_ohm_m2": 424, "lowest_plasma_frequency_eV": 0.44, "highest_plasma_frequency_eV": 0.55, "resistivity_times_mean_free_path_along_best_axis_1e-16_ohm_m2": 387, "resistivity_times_mean_free_path_along_worst_axis_1e-16_ohm_m2": 523, "spin_polarisation_of_current_percent": 89}, "ground_state": {"method": "r²SCAN+rVV10", "program": "dft", "energy_above_hull_meV_per_atom": 0, "magnetic_order": "ferromagnetic", "kind_of_order_is_decided_in_this_method": false}, "notes_on_the_results": {"notes": ["The plasma frequency is 0.55 eV in the ab plane and 0.44 along c, with a root mean square of 0.52.", "The resistivity times λ is 387 × 10⁻¹⁶ Ω m² in the ab plane and 523 along c, with a harmonic mean of 424.", "The mean plasma frequency is 0.50 eV for the majority spin and 0.12 eV for the minority spin, which add in squares. In these sums the two spins have 0.07 and 0.01 states per eV and atom, with root-mean-square velocities of 2.21 and 1.96 × 10⁵ m/s. With one relaxation time, the current's spin polarisation is 89%, in favour of the majority spin.", "In this method it has few carriers, whose number rests on a slight overlap of the bands, so these figures are only rough.", "The remaining notes are on the crystal's structure and ground state.", "The magnetic order is undecided, since a rougher run with opposed spins, which are slight within the atomic spheres, ended near or below parallel spins and wasn't followed up. DFT often gives a metal weak moments that the real one lacks, so this one's may not be real.", "The ground state's bands, in r²SCAN+rVV10, touch or overlap only slightly, and that functional can close a real gap."]}, "run_times": {"this_property": ["r²SCAN+rVV10 single point with band energies, 7 runs (16 atoms, 144 k-points, spin-polarised): from 26 s (bands at 20 k-points) to 2.3 min (bands at 320 k-points) on 16 vCPUs (AMD EPYC), summing to 9.4 min.", "BoltzTraP2, band interpolation and Boltzmann transport, 4 runs (16 atoms, 7 bands): from 3 s (20 irreducible k-points) to 4 s (288 irreducible k-points) on 4 vCPUs (AMD EPYC), summing to 13 s.", "Together these used 2.5 vCPU-hours."]}}